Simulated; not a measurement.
{"material": "Fm-3m ZrB₁₂(110) on P3₁21 Te(10-10)", "family": "metals on semiconductors and insulators", "design": {"substrate": "Te", "film": "ZrB12", "fit": 1}, "method": "One abrupt interface between two stoichiometric slabs in vacuum, at 0 K, with the film strained to the substrate. Indices are on the axes of each space group's standard setting. Each crystal was relaxed beforehand in r²SCAN+rVV10 in VASP. The learned potential PET-MAD ranked its faces and endings, and with D3 chose the arrangement, and but for magnetic metals and some other magnets set the film's thinning and inner displacements and each slab's far face, which DFT holds as they are. r²SCAN+rVV10 in our DFT code (PAW, 480 eV, dipole correction) relaxed up to 6 Å on each side of the interface, and the same atoms of each slab alone, for up to three pairs of endings. The values are those of the pair with the highest work of separation less the cost of its two cuts, which is the potential's less what the bare slabs gain in DFT. Band edges are those of the unstrained bulk crystals in HSE06, plus any spin–orbit shift from r²SCAN in VASP, lined up by the atoms' potentials in each slab's middle, and followed to the interface along any field there.", "check_against_measurements": {"summary": "The barriers were compared with published measurements on 249 pairs, whatever face was measured and with a pair's two barriers related by its measured gap, and were 0.45 eV off for electrons and 0.53 for holes (root mean square), with the largest misses on wide gaps. Their differences between two substrates under one metal beat predicting none, though for electrons only narrowly without the gaps of over 5 eV, but those between two metals on one substrate didn't: they were 0.44 eV off against 0.38, though 70% of those measured at 0.2 eV or more had the right sign. The works were compared with those of 62 pairs, mostly from liquid drops on ceramics or glass and then raised by 28% (the median by which the solid metals' calculated surface energies exceed their liquids' measured surface tensions), and were 0.76 J/m² too high on average, most of all on nitrides, SiC and diamond, and their differences were worse than predicting none (1.04 against 0.54 J/m²). The dipole is unchecked. Where two metals' barriers were calculated to differ by 0.65 eV or more, the measured difference was typically a third of that, so a ranking of metals is the calculation's, and may not hold in real contacts. The 25 electron barriers that were calculated at 0.6 eV or less, with 1.5 eV or more for holes, were 0.5 eV too low on average. About a fifth of the library was added after this comparison: most of its magnets, ordered alloys and semimetals, every crystal of over 24 atoms, and those with Pr, Nd or a noble gas. Eleven electron barriers with those metals, seven of them Cr's, were then 0.77 eV off, or 0.43 without Cr on BN, which was 2.2 eV too low. Three more were stopped unfinished.", "properties": {"electron barrier": {"bar": "missed, with an error in a change of substrate of 0.63 eV, against a bar of 0.40 and 1.31 for predicting no change", "least_change_taken_as_resolved": "0.65 eV"}, "hole barrier": {"bar": "missed, with an error in a change of substrate of 0.80 eV, against a bar of 0.40 and 1.71 for predicting no change", "least_change_taken_as_resolved": "0.8 eV"}}, "failed": {"a barrier's change between two metals on one substrate": "an error of 0.44 eV, against a bar of 0.40 and 0.38 for predicting no change", "work of separation": "an error in a change of 1.04 J/m², against a bar of 0.45 and 0.54 for predicting no change"}}, "known_limit": "Against measurements of liquid metals on crystals with a gap, this method's works of separation did worse than predicting no change. They are those of ideal, clean faces, and can be many times the measured ones, above all on diamond, SiC and nitrides.", "warnings": ["Nothing tests how far the two crystals would react in time, or whether this interface could be grown. Other faces, endings or oxygen contents can give very different values."], "caution": "Some of these results are doubtful; see the notes after them.", "substrate": {"formula": "Te", "space_group": "P3_121", "lattice_lengths_A": [4.467, 4.467, 5.95], "face": "(10-10)", "cells_in_the_ending": 1, "outer_planes_before_relaxing": "Te, Te at 1.0 Å, Te at 2.1 Å", "hse06_gap_eV": 0.41, "r2scan_rvv10_gap_without_spin_orbit_coupling_eV": 0.34, "spin_orbit_coupling_included": true, "bare_ionisation_energy_eV": 4.7, "bare_electron_affinity_eV": 4.29}, "film": {"formula": "ZrB12", "space_group": "Fm-3m", "lattice_lengths_A": [7.388, 7.388, 7.388], "face": "(110)", "cells_in_the_ending": 1, "outer_planes_before_relaxing": "B₅, ZrB₂ at 0.9 Å, B₅ at 1.8 Å, B₅ at 2.6 Å", "on_the_relaxed_bare_face": "each element's outermost atom lies at a depth of 0.0 Å for B and 1.3 Å for Zr", "note": "The lattice lengths are the unstrained crystal's, and the bare levels the strained film's.", "bare_work_function_eV": 4.84}, "fit": "2 cells of ZrB₁₂(110) on 3 of Te(10-10), with [001] along [1-21-3], in 79.7 Å² and 158 atoms; the film is strained by +4.7% and −1.4% in the plane and +0.0% along its normal", "values": {"electron_barrier_eV": 0.31, "hole_barrier_eV": 0.1, "work_of_separation_J_per_m2": 1.86, "shortest_distance_across_A": 2.2, "interface_dipole_eV": 0.24}, "standard_errors": {"work_of_separation_J_per_m2": 0.18, "electron_barrier_eV": 0.13, "hole_barrier_eV": 0.13, "interface_dipole_eV": 0.27, "shortest_distance_across_A": 0.01}, "definitions": {"electron_barrier_eV": "The substrate's conduction edge less the Fermi level.", "hole_barrier_eV": "The Fermi level less the substrate's valence edge.", "work_of_separation_J_per_m2": "The energy to part the interface into two relaxed slabs, with the film still strained.", "shortest_distance_across_A": "The shortest distance between an atom of the substrate and one of the film.", "interface_dipole_eV": "How far joining raises the film's levels against the substrate's, from where a common vacuum level puts them.", "standard_errors": "Rough allowances for tied endings, a field in a slab, charge in r²SCAN's bands or a semimetal's gap on the k-mesh. They aren't statistical, and leave out the method's own error."}, "search": ["the learned potential PET-MAD, with D3's dispersion, relaxed 30 placings of 3 pairs of endings, and has a work of separation of 2.03 J/m² for this one", "Te ends, before relaxing and in one cell of its face, in Te, Te at 1.0 Å, Te at 2.1 Å", "ZrB₁₂ ends, before relaxing and in one cell of its face, in B₅, ZrB₂ at 0.9 Å, B₅ at 1.8 Å, B₅ at 2.6 Å"], "other_endings": ["in the same DFT with ZrB₁₂ ending in B₅, B₅ at 0.9 Å, ZrB₂ at 1.8 Å, B₅ at 2.6 Å, which ranks 0.10 J/m² behind: electron barrier 0.05 eV, hole barrier 0.36 eV, dipole +0.78 eV and work of separation 1.50 J/m², with a bare work function of 5.12 eV for ZrB₁₂ and B–Te nearest across (its joined cell's furthest atom, of Te, moved 1.73 Å; less sure, for charge in r²SCAN's own bands, a rearranged joined cell and the start of a reaction or of mixing)", "in the same DFT with ZrB₁₂ ending in ZrB₂, B₅ at 0.9 Å, B₅ at 1.7 Å, ZrB₂ at 2.6 Å, which ranks 0.32 J/m² behind: electron barrier 0.53 eV, hole barrier −0.12 eV, dipole −0.48 eV and work of separation 1.35 J/m², with a bare work function of 4.34 eV for ZrB₁₂ and B–Te nearest across (its joined cell's furthest atom, of Te, moved 2.47 Å; less sure, for charge in r²SCAN's own bands, a negative barrier and a rearranged joined cell)", "another pair of endings ties with the first, in this ranking or in the potential's alone, so its values could have come first"], "bonding": "shortest distance across 2.20 Å (B–Te, the film's atom first); contacts within 1.17 times their covalent radii and 0.7 Å of both atoms' shortest: B–Te 13.8 per nm² at 2.20–2.38 Å, Zr–Te 2.5 per nm² at 2.83–2.94 Å", "structure": {"cell_A": [[4.467, 5.95, 0.0], [-8.933, 5.95, 0.0], [0.0, 0.0, 48.0]], "symbols": "Te Te Te Te Te Te Te Te Te Te Te Te Te Te Te Te Te Te Te Te Te Te Te Te Te Te Te Te Te Te Te Te Te Te Te Te Te Te Te Te Te Te Te Te Te Te Te Te Te Te Te Te Te Te B B B B B Zr B B B B B B B B B B B B Zr B B B B B B B B B B B B Zr B B B B B B B B B B B B Zr B B B B B B B B B B B B Zr B B B B B B B B B B B B Zr B B B B B B B B B B B B Zr B B B B B B B B B B B B Zr B B B B B B B", "substrate_atoms": 54, "positions_from_the_learned_potential_A": [[-1.72, 5.84, 7.34], [-3.4, 7.85, 8.25], [-1.65, 9.83, 9.36], [-3.89, 5.94, 11.26], [-1.18, 7.93, 12.27], [-3.87, 9.92, 13.3], [-1.64, 5.95, 15.11], [-3.42, 7.93, 16.14], [-1.64, 9.92, 17.17], [-3.87, 5.95, 18.98], [-1.18, 7.93, 20.01], [-3.87, 9.92, 21.03], [-1.64, 5.95, 22.85], [-3.42, 7.93, 23.88], [-1.72, 10.0, 24.96], [-4.96, 7.57, 26.84], [-0.75, 9.22, 29.63], [-4.79, 10.67, 29.8], [-6.18, 5.84, 7.34], [1.07, 1.9, 8.25], [2.82, 3.88, 9.36], [-8.36, 5.94, 11.26], [-5.65, 7.93, 12.27], [0.59, 3.97, 13.3], [-6.11, 5.95, 15.11], [1.05, 1.98, 16.14], [2.83, 3.97, 17.17], [-8.34, 5.95, 18.98], [-5.65, 7.93, 20.01], [0.59, 3.97, 21.03], [-6.11, 5.95, 22.85], [1.05, 1.98, 23.88], [-5.92, 9.83, 25.19], [-8.58, 5.81, 26.43], [-7.03, 7.85, 28.69], [0.55, 5.04, 29.6], [2.75, 5.84, 7.34], [1.07, 7.85, 8.25], [-1.65, 3.88, 9.36], [0.57, 5.94, 11.26], [-1.18, 1.98, 12.27], [-3.87, 3.97, 13.3], [2.83, 5.95, 15.11], [1.05, 7.93, 16.14], [-1.64, 3.97, 17.17], [0.59, 5.95, 18.98], [-1.18, 1.98, 20.01], [-3.87, 3.97, 21.03], [2.83, 5.95, 22.85], [1.05, 7.93, 23.88], [-1.56, 4.02, 24.99], [0.48, 6.75, 26.42], [-1.61, 1.65, 27.5], [-3.06, 6.31, 29.7], [2.32, 5.93, 40.66], [-6.4, 8.71, 40.56], [1.83, 4.2, 40.39], [3.74, 5.45, 40.28], [-6.38, 7.16, 40.19], [0.41, 1.76, 39.26], [0.96, 5.72, 39.88], [-4.95, 9.64, 39.8], [-6.34, 6.22, 38.87], [-6.44, 9.21, 38.76], [2.69, 6.18, 38.89], [-4.81, 11.11, 38.67], [1.08, 4.35, 38.7], [-6.4, 7.73, 37.88], [-1.8, 1.71, 38.03], [-7.83, 5.65, 37.89], [-0.37, 3.78, 37.91], [2.58, 4.76, 37.79], [-4.41, 9.2, 36.98], [-7.86, 7.21, 36.99], [-0.38, 2.22, 37.0], [2.58, 4.71, 36.15], [-1.92, 1.71, 36.19], [-6.36, 7.71, 36.11], [-0.39, 3.74, 36.11], [-7.87, 5.69, 36.11], [2.54, 6.22, 35.38], [-6.4, 9.14, 35.22], [1.06, 4.2, 35.31], [-4.87, 11.2, 35.28], [-6.34, 6.18, 35.23], [0.48, 1.7, 34.45], [1.09, 5.71, 34.43], [-4.86, 9.62, 34.45], [-6.27, 6.15, 33.53], [-6.28, 9.21, 33.35], [2.64, 6.29, 33.66], [-4.9, 11.09, 33.5], [1.06, 4.16, 33.52], [-6.29, 7.67, 32.52], [-1.72, 1.81, 32.84], [-7.92, 5.7, 32.77], [-0.42, 3.6, 32.74], [2.47, 4.89, 32.58], [-4.07, 9.1, 32.16], [-7.9, 7.15, 31.73], [-0.43, 2.18, 31.63], [2.39, 5.7, 30.94], [-2.17, 1.61, 31.15], [-6.52, 6.85, 30.63], [-0.75, 3.96, 31.07], [-7.6, 5.49, 31.11], [-2.14, 8.9, 40.66], [-1.93, 5.74, 40.56], [-2.64, 7.18, 40.39], [-0.73, 8.42, 40.28], [-1.91, 4.19, 40.19], [-4.06, 4.73, 39.26], [-3.51, 8.7, 39.88], [-0.48, 6.66, 39.8], [-1.88, 3.25, 38.87], [-1.97, 6.23, 38.76], [-1.78, 9.16, 38.89], [-0.35, 8.14, 38.67], [-3.38, 7.33, 38.7], [-1.93, 4.76, 37.88], [-6.26, 4.69, 38.03], [-3.36, 2.68, 37.89], [-4.84, 6.75, 37.91], [-1.88, 7.74, 37.79], [0.06, 6.22, 36.98], [-3.4, 4.24, 36.99], [-4.84, 5.19, 37.0], [-1.89, 7.69, 36.15], [-6.38, 4.68, 36.19], [-1.89, 4.74, 36.11], [-4.85, 6.72, 36.11], [-3.4, 2.71, 36.11], [-1.85, 9.23, 35.28], [-1.92, 6.17, 35.24], [-3.39, 7.18, 35.33], [-0.37, 8.22, 35.27], [-1.95, 3.26, 35.21], [-4.19, 4.75, 34.67], [-3.38, 8.71, 34.49], [-0.37, 6.65, 34.49], [-2.11, 3.4, 33.51], [-1.74, 6.25, 33.43], [-1.93, 9.21, 33.49], [-0.4, 8.09, 33.46], [-3.32, 7.19, 33.57], [-1.7, 4.78, 32.47], [-6.53, 4.69, 32.53], [-3.33, 2.47, 32.54], [-4.76, 6.78, 32.76], [-1.91, 7.74, 32.52], [0.41, 6.17, 32.18], [-3.38, 4.16, 32.2], [-4.83, 5.17, 32.21], [-1.92, 7.8, 30.87], [-5.91, 5.08, 30.87], [-2.36, 4.49, 30.84], [-4.86, 6.49, 31.05], [-3.24, 3.01, 30.81]], "relaxed_positions_A": [[-1.72, 5.84, 7.34], [-3.4, 7.85, 8.25], [-1.65, 9.83, 9.36], [-3.89, 5.94, 11.26], [-1.18, 7.93, 12.27], [-3.87, 9.92, 13.3], [-1.64, 5.95, 15.11], [-3.42, 7.93, 16.14], [-1.64, 9.92, 17.17], [-3.87, 5.95, 18.98], [-1.18, 7.93, 20.01], [-3.87, 9.92, 21.03], [-1.64, 5.95, 22.85], [-3.42, 7.93, 23.88], [-1.69, 9.97, 24.89], [-4.91, 7.68, 26.95], [-0.51, 9.46, 29.81], [-4.53, 10.96, 29.96], [-6.18, 5.84, 7.34], [1.07, 1.9, 8.25], [2.82, 3.88, 9.36], [-8.36, 5.94, 11.26], [-5.65, 7.93, 12.27], [0.59, 3.97, 13.3], [-6.11, 5.95, 15.11], [1.05, 1.98, 16.14], [2.83, 3.97, 17.17], [-8.34, 5.95, 18.98], [-5.65, 7.93, 20.01], [0.59, 3.97, 21.03], [-6.11, 5.95, 22.85], [1.05, 1.98, 23.88], [-5.94, 9.85, 25.12], [-8.5, 5.85, 26.41], [-6.84, 8.1, 28.87], [0.84, 5.26, 29.72], [2.75, 5.84, 7.34], [1.07, 7.85, 8.25], [-1.65, 3.88, 9.36], [0.57, 5.94, 11.26], [-1.18, 1.98, 12.27], [-3.87, 3.97, 13.3], [2.83, 5.95, 15.11], [1.05, 7.93, 16.14], [-1.64, 3.97, 17.17], [0.59, 5.95, 18.98], [-1.18, 1.98, 20.01], [-3.87, 3.97, 21.03], [2.83, 5.95, 22.85], [1.05, 7.93, 23.88], [-1.54, 4.1, 24.96], [0.6, 6.84, 26.43], [-1.43, 1.69, 27.49], [-2.8, 6.55, 29.87], [2.59, 6.19, 40.82], [-6.13, 8.98, 40.71], [2.1, 4.47, 40.55], [4.0, 5.71, 40.44], [-6.11, 7.43, 40.35], [0.68, 2.02, 39.42], [1.23, 5.99, 40.04], [-4.68, 9.9, 39.96], [-6.07, 6.49, 39.03], [-6.17, 9.47, 38.92], [2.95, 6.45, 39.05], [-4.54, 11.38, 38.83], [1.35, 4.62, 38.86], [-6.13, 8.0, 38.04], [-1.53, 1.98, 38.19], [-7.56, 5.92, 38.05], [-0.1, 4.04, 38.07], [2.85, 5.03, 37.95], [-4.14, 9.46, 37.14], [-7.6, 7.48, 37.15], [-0.11, 2.48, 37.16], [2.85, 4.98, 36.3], [-1.65, 1.97, 36.35], [-6.09, 7.98, 36.27], [-0.12, 4.01, 36.27], [-7.6, 5.95, 36.26], [2.79, 6.49, 35.54], [-6.13, 9.39, 35.37], [1.33, 4.46, 35.46], [-4.61, 11.45, 35.44], [-6.08, 6.45, 35.37], [0.65, 2.0, 34.68], [1.37, 5.98, 34.56], [-4.6, 9.88, 34.58], [-6.01, 6.41, 33.67], [-6.03, 9.46, 33.48], [2.93, 6.58, 33.82], [-4.63, 11.39, 33.67], [1.32, 4.38, 33.68], [-6.01, 7.93, 32.61], [-1.46, 2.09, 32.99], [-7.65, 5.98, 32.94], [-0.15, 3.86, 32.88], [2.75, 5.16, 32.73], [-3.79, 9.36, 32.3], [-7.64, 7.43, 31.87], [-0.19, 2.46, 31.73], [2.65, 5.97, 31.09], [-1.86, 1.86, 31.27], [-6.27, 7.12, 30.78], [-0.47, 4.22, 31.21], [-7.34, 5.76, 31.26], [-1.88, 9.17, 40.82], [-1.66, 6.0, 40.71], [-2.37, 7.44, 40.55], [-0.46, 8.69, 40.44], [-1.65, 4.45, 40.35], [-3.79, 5.0, 39.42], [-3.24, 8.96, 40.04], [-0.21, 6.93, 39.96], [-1.61, 3.51, 39.03], [-1.71, 6.5, 38.92], [-1.51, 9.42, 39.05], [-0.08, 8.4, 38.83], [-3.12, 7.59, 38.86], [-1.66, 5.02, 38.04], [-6.0, 4.95, 38.19], [-3.09, 2.94, 38.05], [-4.57, 7.02, 38.07], [-1.62, 8.0, 37.95], [0.33, 6.49, 37.14], [-3.13, 4.5, 37.15], [-4.58, 5.46, 37.16], [-1.62, 7.95, 36.3], [-6.12, 4.95, 36.35], [-1.63, 5.0, 36.27], [-4.59, 6.98, 36.27], [-3.14, 2.98, 36.26], [-1.62, 9.49, 35.45], [-1.64, 6.43, 35.41], [-3.12, 7.47, 35.49], [-0.11, 8.47, 35.44], [-1.68, 3.53, 35.37], [-3.85, 5.04, 34.81], [-3.12, 8.99, 34.63], [-0.1, 6.91, 34.62], [-1.84, 3.67, 33.67], [-1.5, 6.48, 33.6], [-1.69, 9.47, 33.64], [-0.16, 8.38, 33.65], [-3.05, 7.45, 33.73], [-1.44, 5.04, 32.62], [-6.28, 4.95, 32.68], [-3.1, 2.78, 32.77], [-4.5, 7.03, 32.93], [-1.64, 7.98, 32.69], [0.65, 6.48, 32.27], [-3.13, 4.42, 32.34], [-4.57, 5.41, 32.36], [-1.66, 8.03, 31.05], [-5.66, 5.35, 31.02], [-2.1, 4.69, 30.98], [-4.61, 6.75, 31.22], [-3.02, 3.23, 31.01]], "largest_force_eV_per_A": 0.078}, "notes_on_the_results": {"warnings": ["The joined cell has rearranged, moving an atom of Te in Te by 3.0 Å, and another search could end elsewhere.", "The crystals have begun to react or mix, and the values include that. These atoms have lost at least half of their shortest bonds to their own crystal, and are bonded to the other: 2 Te of Te (from Te to B).", "Alone, the slab of ZrB₁₂ has rearranged, moving an atom of B by 1.7 Å. Its bare levels are that slab's, and the work is measured against it."]}, "run_times": ["structure search with the learned potential PET-MAD and D3 (158 atoms): 825 s on 16 vCPUs (AMD EPYC).", "r²SCAN+rVV10 potentials and edges of a bulk crystal in our DFT code (3 atoms): 4 s on 16 vCPUs (AMD EPYC).", "HSE06 band edges of a bulk crystal in our DFT code (3 atoms): 7 s on 16 vCPUs (AMD EPYC).", "r²SCAN+rVV10 relaxation of a slab in our DFT code, 8 runs (54 to 158 atoms): 83 to 995 s each on 16 vCPUs (AMD EPYC).", "r²SCAN+rVV10 single point of a slab in our DFT code, 7 runs (54 to 158 atoms): 45 to 263 s each on 16 vCPUs (AMD EPYC)."]}